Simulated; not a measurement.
{"material": "Fm-3m Pt(110) on Cmc2₁ HfGeTe₄(010)", "family": "metals on semiconductors and insulators", "design": {"substrate": "HfGeTe4", "film": "Pt", "fit": 1}, "method": "One abrupt interface between two stoichiometric slabs in vacuum, at 0 K, with the film strained to the substrate. Indices are on the axes of each space group's standard setting. Each crystal was relaxed beforehand in r²SCAN+rVV10 in VASP. The learned potential PET-MAD ranked its faces and endings, and with D3 chose the arrangement, and but for magnetic metals and some other magnets set the film's thinning and inner displacements and each slab's far face, which DFT holds as they are. r²SCAN+rVV10 in our DFT code (PAW, 480 eV, dipole correction) relaxed up to 6 Å on each side of the interface, and the same atoms of each slab alone, for up to three pairs of endings. The values are those of the pair with the highest work of separation less the cost of its two cuts, which is the potential's less what the bare slabs gain in DFT. Band edges are those of the unstrained bulk crystals in HSE06, plus any spin–orbit shift from r²SCAN in VASP, lined up by the atoms' potentials in each slab's middle, and followed to the interface along any field there.", "check_against_measurements": {"summary": "The barriers were compared with published measurements on 249 pairs, whatever face was measured and with a pair's two barriers related by its measured gap, and were 0.45 eV off for electrons and 0.53 for holes (root mean square), with the largest misses on wide gaps. Their differences between two substrates under one metal beat predicting none, though for electrons only narrowly without the gaps of over 5 eV, but those between two metals on one substrate didn't: they were 0.44 eV off against 0.38, though 70% of those measured at 0.2 eV or more had the right sign. The works were compared with those of 62 pairs, mostly from liquid drops on ceramics or glass and then raised by 28% (the median by which the solid metals' calculated surface energies exceed their liquids' measured surface tensions), and were 0.76 J/m² too high on average, most of all on nitrides, SiC and diamond, and their differences were worse than predicting none (1.04 against 0.54 J/m²). The dipole is unchecked. Where two metals' barriers were calculated to differ by 0.65 eV or more, the measured difference was typically a third of that, so a ranking of metals is the calculation's, and may not hold in real contacts. The 25 electron barriers that were calculated at 0.6 eV or less, with 1.5 eV or more for holes, were 0.5 eV too low on average. About a fifth of the library was added after this comparison: most of its magnets, ordered alloys and semimetals, every crystal of over 24 atoms, and those with Pr, Nd or a noble gas. Eleven electron barriers with those metals, seven of them Cr's, were then 0.77 eV off, or 0.43 without Cr on BN, which was 2.2 eV too low. Three more were stopped unfinished.", "properties": {"electron barrier": {"bar": "missed, with an error in a change of substrate of 0.63 eV, against a bar of 0.40 and 1.31 for predicting no change", "least_change_taken_as_resolved": "0.65 eV"}, "hole barrier": {"bar": "missed, with an error in a change of substrate of 0.80 eV, against a bar of 0.40 and 1.71 for predicting no change", "least_change_taken_as_resolved": "0.8 eV"}}, "failed": {"a barrier's change between two metals on one substrate": "an error of 0.44 eV, against a bar of 0.40 and 0.38 for predicting no change", "work of separation": "an error in a change of 1.04 J/m², against a bar of 0.45 and 0.54 for predicting no change"}}, "known_limit": "Against measurements of liquid metals on crystals with a gap, this method's works of separation did worse than predicting no change. They are those of ideal, clean faces, and can be many times the measured ones, above all on diamond, SiC and nitrides. Our DFT code often warns that a k-mesh, which is shifted off Γ, lacks the crystal's symmetry. For 107 bulk crystals with that warning, the HSE06 gaps were within 0.1 eV of VASP's. Its effect on the slabs is untested.", "warnings": ["Spin–orbit coupling may close or invert HfGeTe₄'s gap, which these edges don't allow for, so they may be out by a few tenths of an eV.", "Nothing tests how far the two crystals would react in time, or whether this interface could be grown. Other faces, endings or oxygen contents can give very different values."], "caution": "Some of these results are doubtful; see the notes after them.", "substrate": {"formula": "HfGeTe4", "space_group": "Cmc2_1", "lattice_lengths_A": [3.98, 16.195, 11.036], "face": "(010)", "cells_in_the_ending": 1, "outer_planes_before_relaxing": "Te, Te at 1.3 Å, Te at 1.6 Å, Hf at 2.2 Å", "on_the_relaxed_bare_face": "each element's outermost atom lies at a depth of 0.0 Å for Te, 2.1 Å for Hf and 3.3 Å for Ge", "hse06_gap_eV": 0.65, "r2scan_rvv10_gap_without_spin_orbit_coupling_eV": 0.48, "spin_orbit_coupling_included": true, "bare_ionisation_energy_eV": 4.66, "bare_electron_affinity_eV": 4.01}, "film": {"formula": "Pt", "space_group": "Fm-3m", "lattice_lengths_A": [3.935, 3.935, 3.935], "face": "(110)", "cells_in_the_ending": 1, "outer_planes_before_relaxing": "Pt, Pt at 1.4 Å, Pt at 2.8 Å", "note": "The lattice lengths are the unstrained crystal's, and the bare levels the strained film's.", "bare_work_function_eV": 5.44}, "fit": "4 cells of Pt(110) on 1 of HfGeTe₄(010), with [001] along [100], in 43.9 Å² and 72 atoms; the film is strained by +1.1% and −0.9% in the plane and +0.0% along its normal", "values": {"electron_barrier_eV": 0.3, "hole_barrier_eV": 0.35, "work_of_separation_J_per_m2": 1.86, "shortest_distance_across_A": 2.58, "interface_dipole_eV": 1.13}, "standard_errors": {}, "definitions": {"electron_barrier_eV": "The substrate's conduction edge less the Fermi level.", "hole_barrier_eV": "The Fermi level less the substrate's valence edge.", "work_of_separation_J_per_m2": "The energy to part the interface into two relaxed slabs, with the film still strained.", "shortest_distance_across_A": "The shortest distance between an atom of the substrate and one of the film.", "interface_dipole_eV": "How far joining raises the film's levels against the substrate's, from where a common vacuum level puts them."}, "search": ["the learned potential PET-MAD, with D3's dispersion, relaxed 32 placings, and has a work of separation of 1.90 J/m² for this one", "HfGeTe₄ ends, before relaxing and in one cell of its face, in Te, Te at 1.3 Å, Te at 1.6 Å, Hf at 2.2 Å"], "other_endings": [], "bonding": "shortest distance across 2.58 Å (Pt–Te, the film's atom first); contacts within 1.17 times their covalent radii and 0.7 Å of both atoms' shortest: Pt–Te 20.5 per nm² at 2.58–2.73 Å, Pt–Hf 4.6 per nm² at 2.61–2.95 Å", "structure": {"cell_A": [[3.98, 0.0, 0.0], [0.0, 11.036, 0.0], [0.0, 0.0, 50.4]], "symbols": "Te Te Te Hf Te Ge Ge Te Hf Te Te Te Te Te Te Hf Te Ge Ge Te Hf Te Te Te Te Te Te Hf Te Ge Ge Te Hf Te Te Te Pt Pt Pt Pt Pt Pt Pt Pt Pt Pt Pt Pt Pt Pt Pt Pt Pt Pt Pt Pt Pt Pt Pt Pt Pt Pt Pt Pt Pt Pt Pt Pt Pt Pt Pt Pt", "substrate_atoms": 36, "positions_from_the_learned_potential_A": [[0.0, 10.69, 7.4], [0.0, 2.1, 8.65], [1.98, 8.02, 8.99], [1.99, 0.03, 9.53], [1.99, 4.68, 10.66], [3.98, 7.64, 10.76], [1.99, 2.11, 11.43], [3.98, 10.21, 11.54], [0.0, 5.53, 12.66], [0.0, 2.52, 13.18], [1.99, 7.59, 13.49], [1.99, 5.19, 14.82], [1.99, 10.71, 15.44], [1.99, 2.07, 16.78], [3.98, 8.04, 17.08], [3.98, 0.01, 17.61], [0.0, 4.68, 18.76], [1.99, 7.61, 18.83], [3.98, 2.09, 19.53], [1.99, 10.2, 19.61], [1.99, 5.53, 20.76], [1.99, 2.52, 21.28], [0.0, 7.59, 21.59], [3.98, 5.19, 22.92], [3.98, 10.71, 23.54], [3.98, 2.07, 24.87], [1.99, 8.04, 25.18], [1.99, 0.04, 25.65], [1.99, 4.71, 27.74], [3.98, 7.51, 26.91], [1.97, 1.78, 28.06], [0.0, 10.1, 27.49], [3.98, 6.15, 29.41], [3.96, 0.95, 29.87], [1.98, 8.26, 29.97], [1.96, 3.69, 30.92], [3.96, 2.28, 43.0], [1.97, 3.66, 41.83], [3.95, 5.05, 40.33], [1.96, 3.67, 38.95], [3.95, 2.29, 37.59], [1.96, 3.69, 36.21], [3.95, 2.26, 34.85], [1.96, 3.7, 33.53], [3.95, 2.25, 32.11], [3.96, 5.04, 43.0], [1.97, 6.42, 41.83], [3.95, 7.81, 40.33], [1.96, 6.43, 38.95], [3.95, 5.05, 37.59], [1.96, 6.44, 36.14], [3.95, 5.1, 34.78], [1.96, 6.45, 33.26], [3.95, 5.15, 31.83], [3.96, 7.8, 43.0], [1.97, 9.18, 41.83], [3.95, 10.57, 40.33], [1.96, 9.19, 38.95], [3.95, 7.81, 37.59], [1.96, 9.16, 36.17], [3.95, 7.8, 34.7], [1.96, 9.13, 33.3], [3.97, 7.84, 31.72], [3.96, 10.56, 43.0], [1.97, 0.91, 41.83], [3.95, 2.29, 40.33], [1.96, 0.91, 38.95], [3.95, 10.57, 37.59], [1.96, 0.89, 36.21], [3.95, 10.51, 34.8], [1.96, 0.86, 33.44], [3.95, 10.54, 32.08]], "relaxed_positions_A": [[0.0, 10.69, 7.4], [0.0, 2.1, 8.65], [1.98, 8.02, 8.99], [1.99, 0.03, 9.53], [1.99, 4.68, 10.66], [3.98, 7.64, 10.76], [1.99, 2.11, 11.43], [3.98, 10.21, 11.54], [0.0, 5.53, 12.66], [0.0, 2.52, 13.18], [1.99, 7.59, 13.49], [1.99, 5.19, 14.82], [1.99, 10.71, 15.44], [1.99, 2.07, 16.78], [3.98, 8.04, 17.08], [3.98, 0.01, 17.61], [0.0, 4.68, 18.76], [1.99, 7.61, 18.83], [3.98, 2.09, 19.53], [1.99, 10.2, 19.61], [1.99, 5.53, 20.76], [1.99, 2.52, 21.28], [0.0, 7.59, 21.59], [3.98, 5.19, 22.92], [3.98, 10.71, 23.54], [3.98, 2.07, 24.87], [1.99, 8.04, 25.18], [1.99, 0.05, 25.65], [1.99, 4.7, 27.64], [3.98, 7.5, 26.93], [1.98, 1.83, 28.14], [-0.0, 10.12, 27.48], [3.97, 6.07, 29.39], [3.96, 0.9, 29.94], [1.98, 8.14, 29.92], [1.97, 3.69, 30.93], [3.96, 2.26, 43.01], [1.97, 3.64, 41.84], [3.96, 5.02, 40.34], [1.97, 3.64, 38.96], [3.96, 2.27, 37.6], [1.97, 3.66, 36.22], [3.96, 2.25, 34.88], [1.97, 3.7, 33.56], [3.96, 2.26, 32.14], [3.96, 5.02, 43.01], [1.97, 6.4, 41.84], [3.96, 7.78, 40.34], [1.97, 6.4, 38.96], [3.96, 5.02, 37.6], [1.97, 6.42, 36.17], [3.96, 5.09, 34.81], [1.97, 6.45, 33.28], [3.96, 5.19, 31.86], [3.96, 7.78, 43.01], [1.97, 9.16, 41.84], [3.96, 10.54, 40.34], [1.97, 9.16, 38.96], [3.96, 7.78, 37.6], [1.97, 9.14, 36.19], [3.96, 7.79, 34.73], [1.97, 9.15, 33.35], [3.96, 7.87, 31.73], [3.96, 10.54, 43.01], [1.97, 0.88, 41.84], [3.96, 2.26, 40.34], [1.97, 0.88, 38.96], [3.96, 10.54, 37.6], [1.97, 0.87, 36.24], [3.96, 10.5, 34.84], [1.97, 0.88, 33.48], [3.96, 10.55, 32.13]], "largest_force_eV_per_A": 0.016}, "notes_on_the_results": {"warnings": ["The joined cell has rearranged, moving an atom of Te in HfGeTe₄ by 1.7 Å, and another search could end elsewhere."]}, "run_times": ["structure search with the learned potential PET-MAD and D3 (72 atoms): 195 s on 16 vCPUs (AMD EPYC).", "r²SCAN+rVV10 potentials and edges of a bulk crystal in our DFT code (12 atoms): 13 s on 16 vCPUs (Intel Xeon).", "HSE06 band edges of a bulk crystal in our DFT code (12 atoms): 47 s on 16 vCPUs (Intel Xeon).", "r²SCAN+rVV10 relaxation of a slab in our DFT code, 3 runs (36 to 72 atoms): 46 to 474 s each on 16 vCPUs (AMD EPYC, Intel Xeon).", "r²SCAN+rVV10 single point of a slab in our DFT code, 3 runs (36 to 72 atoms): 43 to 232 s each on 16 vCPUs (AMD EPYC)."]}